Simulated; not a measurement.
{"formula": "PbYF7", "space_group": "P2_1", "property": "electric field gradients and quadrupole couplings", "method": {"name": "r²SCAN", "program": "dft", "known_error": "In our tests on 74 crystals, 83 quadrupole couplings of various elements lay typically 10% from the measured ones, and within 25% four times in five, though small ones can be far off."}, "notes": ["The gradients are for atoms at rest. Vzz is the tensor's principal value of largest size. A site's number counts its element's sites in the structure's order.", "Spin–orbit coupling is left out, which can move the gradients at and beside Pb. In our tests it moved some heavy elements' by next to nothing, and Bi's in Bi₂Se₃ by over half.", "We haven't compared a gradient at Pb with measurement, so the known error doesn't cover it.", "The remaining notes are on the crystal's structure and ground state.", "The gap of a halide in r²SCAN is typically 25 to 35% too narrow, by our tests."], "structure": {"cell": {"a": 6.015, "b": 5.76, "c": 8.274, "beta": 102.7}, "sites": [["Pb", "2a", 0.1882, 0, 0.2714], ["Y", "2a", 0.3454, 0.9938, 0.812], ["F", "2a", 0.0337, 0.22, 0.7369], ["F", "2a", 0.0994, 0.7016, 0.7367], ["F", "2a", 0.122, 0.9804, 0.0165], ["F", "2a", 0.237, 0.9891, 0.525], ["F", "2a", 0.3723, 0.3086, 0.2871], ["F", "2a", 0.4739, 0.7914, 0.2961], ["F", "2a", 0.4912, 0.7159, 0.9852]], "relaxed_in": "r²SCAN", "starting_structure": "a guess, made by putting other elements into another crystal's structure, and relaxing or resizing it with learned potentials"}, "values": {"sites": {"Pb": {"Vzz_1e21_V_per_m2": -5.36, "asymmetry": 0.69}, "Y": {"Vzz_1e21_V_per_m2": 4.84, "asymmetry": 0.3}, "F1": {"Vzz_1e21_V_per_m2": 14.3, "asymmetry": 0.13, "Vzz_axis": "towards a neighbouring Pb"}, "F2": {"Vzz_1e21_V_per_m2": 14.3, "asymmetry": 0.12, "Vzz_axis": "towards a neighbouring Pb"}, "F3": {"Vzz_1e21_V_per_m2": 15.6, "asymmetry": 0.16, "Vzz_axis": "towards a neighbouring Pb"}, "F4": {"Vzz_1e21_V_per_m2": 16.5, "asymmetry": 0.01, "Vzz_axis": "towards a neighbouring Pb"}, "F5": {"Vzz_1e21_V_per_m2": 14.5, "asymmetry": 0.09, "Vzz_axis": "towards a neighbouring Pb"}, "F6": {"Vzz_1e21_V_per_m2": 15.1, "asymmetry": 0.15, "Vzz_axis": "towards a neighbouring Pb"}, "F7": {"Vzz_1e21_V_per_m2": 5.56, "asymmetry": 0.35, "Vzz_axis": "towards a neighbouring Y"}}}, "ground_state": {"method": "r²SCAN", "program": "dft", "energy_above_hull_meV_per_atom": 5, "magnetic_order": "none"}, "notes_on_the_results": {"notes": ["By Löwdin's projections, F3's p orbital along the axis of Vzz holds 1.71 electrons, and the two across it 1.94 each on average; F4's p orbital along the axis of Vzz holds 1.71 electrons, and the two across it 1.94 each on average; F6's p orbital along the axis of Vzz holds 1.72 electrons, and the two across it 1.94 each on average. These counts move charge from anions to cations, so they compare only between sites with like neighbours, and to about 0.03 electron. In our tests such counts followed large changes of a gradient, but not always those of about 10%.", "The remaining notes are on the crystal's structure and ground state.", "The crystal lies 5 meV per atom above another structure of this formula, one built by analogy with a form of YSnF₇, in space group P2_1/c."]}, "run_times": {"this_property": ["r²SCAN single point with electric field gradients (18 atoms, 150 k-points): 23 s on 16 vCPUs (Intel Xeon).", "r²SCAN single point (18 atoms, 150 k-points): 11 s on 16 vCPUs (AMD EPYC).", "Together these used 9.1 vCPU-minutes."]}}